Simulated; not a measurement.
{"formula": "Y3BiO7", "space_group": "P-1", "property": "Bader charges", "method": {"name": "r²SCAN, with Bader's analysis of the density", "program": "our DFT code", "known_error": "In our tests on over 100 crystals, our DFT code's and VASP's mean charges of an element differed by 0.01 e in the median, and by about 0.3 e at most, in perchlorates, where our DFT code's match a calculation with all the electrons."}, "notes": ["Sites are numbered by element in the order of the structure's list, and are given only where an element's atoms differ by 0.05 e or more.", "A Bader charge is not an oxidation state: in a salt it's usually smaller, and in an alloy it also counts how the atoms share the space.", "Our own script averages the atoms' charges, and gives any maximum of the density on a bond between two like atoms of a non-metal or metalloid to those atoms.", "The values leave out spin–orbit coupling.", "The remaining notes are on the crystal's structure and ground state.", "The gap in r²SCAN is typically 20 to 30% too narrow, by our tests."], "caution": "The crystal's structure or ground state is in some doubt; see the notes after the results.", "structure": {"cell": {"a": 6.497, "b": 6.487, "c": 7.644, "alpha": 73.1, "beta": 89.68, "gamma": 81.31}, "sites": [["Y", "2i", 0.2651, 0.4767, 0.3871], ["Y", "2i", 0.271, 0.463, 0.8827], ["Y", "2i", 0.462, 0.9945, 0.2516], ["Bi", "1a", 0, 0, 0], ["Bi", "1b", 0, 0, 0.5], ["O", "2i", 0.0672, 0.6516, 0.6206], ["O", "2i", 0.0741, 0.6709, 0.0364], ["O", "2i", 0.1208, 0.9013, 0.2755], ["O", "2i", 0.2964, 0.0711, 0.5145], ["O", "2i", 0.2996, 0.0759, 0.9517], ["O", "2i", 0.4436, 0.3516, 0.1671], ["O", "2i", 0.4545, 0.3624, 0.6554]], "relaxed_in": "r²SCAN", "starting_structure": "a guess, made by putting other elements into another crystal's structure, and relaxing or resizing it with learned potentials"}, "values": {"mean_charges_e": {"Y": 2.26, "Bi": 2.61, "O": -1.34}, "charges_of_unlike_sites_e": {"O1": -1.34, "O2": -1.28, "O3": -1.26, "O4": -1.29, "O5": -1.32, "O6": -1.46, "O7": -1.43}, "mean_basin_volumes_Å3": {"Y": 12.6, "Bi": 12.8, "O": 14.5}}, "ground_state": {"method": "r²SCAN", "program": "our DFT code", "energy_above_hull_meV_per_atom": 0, "magnetic_order": "none"}, "notes_on_the_results": {"notes": ["The remaining notes are on the crystal's structure and ground state.", "Learned potentials relaxed some other structures of this formula and put them higher, and DFT didn't calculate them, so one may still be lower."]}, "run_times": {"this_property": ["Our DFT code, r²SCAN single point with Bader charges (22 atoms, 144 k-points): 9 s on 16 vCPUs (AMD EPYC)."]}}